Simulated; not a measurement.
{"property": "segregation of a dopant, solute or vacancy to a planar fault", "host": "Al3Sc", "host_structure": "L1₂", "fault": "coherent twin boundary on (1 1 1)", "guest": "Ru on a site of Al", "series": ["Guests on sites of Al at the coherent twin boundary on (1 1 1) in L1₂ Al3Sc"], "definition": "A segregation energy is that of the cell with the guest at a site, less that with it at the reference, 7.1 Å from the fault's middle. A negative one means that the fault binds the guest. The crystal is mirrored across the boundary.", "method": "r²SCAN in VASP 6.6.1, with plane waves and PAW, in a fixed periodic cell of 168 sites, in which the faults lie 16 Å apart and the guest 10.0 Å from its images. The learned potential PET-MAD, which knows no charge, relaxed 12 starts, with the guest or its neighbours pushed off each site. r²SCAN relaxed every atom, from each ideal site, with no shake to break a start's symmetry. It took the PAW files Sc_sv, Al and Ru_pv, and our own optimiser moved the atoms. Any Bader charges are critic2's, on VASP's grid, and any moments are within the PAW spheres. The plane waves had a cutoff of 350 eV, with Gaussian smearing of 0.2 eV, and energies are taken to zero width. It was relaxed on 3×3×1 k-points, and its energy is on 7×7×2. Each final structure was run with and without spin, on the coarser mesh, and the lower state kept. PBEsol and RPBE repeated the main sites as single points on r²SCAN's structures, at 350 and 350 eV. The structures were scaled by 0.997 for PBEsol and 1.012 for RPBE, which brings the pure host to that functional's own volume. There is no spin–orbit coupling, and no vibration or temperature. Neighbours are listed out to 3.52 Å, or to 1.22 times the nearest one's distance if that is more. The clean fault's and the perfect crystal's values are from smaller cells, with their own meshes and cutoffs.", "known_errors": "These segregation energies haven't been checked against measurements. Wider or longer cells, or denser k-meshes, moved the energies of ten substitutional solutes in nonmagnetic elemental metals by 0.005 eV (5%) on average, and at most by 0.02. Larger cells weren't tried in compounds. A search with three times the starts and no symmetry changed one of 13 cases drawn at random, none of them an interstitial, by over 0.01 eV. That was Ni in TiN, by 0.06, which can leave its site in several directions. A metal's expansion is an estimate, corrected by the finer mesh's stress and a guessed stiffness, and can differ by 0.05 Å from its relaxed structure's. Any checks and tests that are quoted were made in another program, our DFT code, on like cells. On six nonmagnetic solutes in metals, the two programs' segregation energies differed on average by 0.005 eV (6%) in r²SCAN, and 0.006 (9%) in PBEsol and RPBE.", "segregation_energy_on_the_site_nearest_the_fault's_middle_eV": {"r2SCAN": -0.209, "PBEsol": -0.204, "RPBE": -0.189}, "agreement": "The methods agree on the sign. They span 0.02, or 10% of their mean size.", "sites": [{"height_ang": 0.0, "segregation_energy_eV": {"r2SCAN": -0.209, "PBEsol": -0.204, "RPBE": -0.189}, "r2SCAN": {"without_the_guest": {"neighbours_ang": "2 Al at 2.743, 4 Al at 2.854, 2 Sc at 2.891, 2 Sc at 2.913, 2 Al at 3.035"}, "neighbours_ang": "2 Al at 2.696, 4 Al at 2.765, 2 Al at 2.790, 2 Sc at 2.900, 2 Sc at 2.949", "move_off_the_site_ang": 0.12, "bader_charge_e": -2.6, "segregation_on_the_coarser_mesh_eV": -0.23}}, {"height_ang": -2.34, "segregation_energy_eV": {"r2SCAN": 0.047, "PBEsol": 0.043, "RPBE": 0.05}, "r2SCAN": {"without_the_guest": {"neighbours_ang": "2 Al at 2.854, 2 Sc at 2.877, 2 Al at 2.884, 4 Al at 2.889, 2 Sc at 2.889"}, "neighbours_ang": "2 Al at 2.729, 6 Al at 2.761, 1 Sc at 2.896, 3 Sc at 2.946", "move_off_the_site_ang": 0.03, "bader_charge_e": -2.6, "segregation_on_the_coarser_mesh_eV": 0.024}}, {"height_ang": -4.7, "segregation_energy_eV": {"r2SCAN": 0.004}, "r2SCAN": {"without_the_guest": {"neighbours_ang": "2 Al at 2.884, 6 Al at 2.890, 3 Sc at 2.890, 1 Sc at 2.898"}, "neighbours_ang": "6 Al at 2.749, 2 Al at 2.758, 1 Sc at 2.935, 2 Sc at 2.943, 1 Sc at 2.952", "move_off_the_site_ang": 0.0, "bader_charge_e": -2.6, "segregation_on_the_coarser_mesh_eV": 0.015}}, {"height_ang": -7.06, "role": "the reference", "stands_at_eV": 0.0, "r2SCAN": {"without_the_guest": {"neighbours_ang": "3 Sc at 2.888, 8 Al at 2.889, 1 Sc at 2.896"}, "neighbours_ang": "4 Al at 2.752, 4 Al at 2.757, 1 Sc at 2.920, 2 Sc at 2.943, 1 Sc at 2.948", "move_off_the_site_ang": 0.01, "bader_charge_e": -2.6}}], "clean_fault_r2SCAN": {"energy_mJ_per_m2": 70.6, "expansion_along_the_normal_ang": -0.05, "volume_for_each_site_ang3": 17.01}, "perfect_crystal_r2SCAN": {"space_group": "Pm-3m (221)", "unstrained_cell_to_which_the_indices_refer": {"a_ang": 4.086, "b_ang": 4.086, "c_ang": 4.086, "alpha": 90.0, "beta": 90.0, "gamma": 90.0}, "bulk_modulus_at_fixed_shape_and_sites_GPa": 94}, "structures_r2SCAN": {"about": "The atoms are those nearest the guest, in Å from it, with z along the fault's normal.", "cell_ang": [[8.668, -5.004, 0.0], [0.0, 10.009, 0.0], [0.0, 0.0, 32.944]], "at_a_height_of_0.0_ang": ["Ru 0.000 0.000 0.000", "Al -1.398 2.306 0.000", "Al -2.696 0.058 0.000", "Al -1.412 -0.782 -2.245", "Al -1.412 -0.782 2.245", "Al -0.029 1.614 -2.245", "Al -0.029 1.614 2.245", "Al 1.346 -2.444 0.000", "Al 2.789 0.056 0.000", "Sc 1.431 -0.826 -2.383", "Sc 1.431 -0.826 2.383", "Sc -1.510 -2.533 0.000", "Sc 1.439 2.574 0.000", "Al -0.039 -3.330 -2.347", "Al -0.039 -3.330 2.347", "Al 2.864 1.699 -2.347", "Al 2.864 1.699 2.347", "Al -2.912 1.681 -2.340", "Al -2.912 1.681 2.340", "Al 0.047 -4.923 0.000", "Al 4.287 2.421 0.000", "Al 2.859 -3.312 -2.334", "Al 4.297 -0.820 -2.334", "Al 4.297 -0.820 2.334", "Al 2.859 -3.312 2.334", "Al -0.046 -1.655 -4.688", "Al -0.046 -1.655 4.688", "Al 1.410 0.867 -4.688", "Al 1.410 0.867 4.688", "Sc -1.473 0.850 -4.687"], "at_the_reference": ["Ru 0.000 0.000 0.000", "Al 1.386 -0.792 -2.240", "Al 0.007 1.596 -2.240", "Al 2.753 0.005 0.007", "Al 1.381 2.382 0.007", "Al -1.381 -2.385 0.010", "Al -2.756 -0.003 0.010", "Al -0.002 -1.589 2.254", "Al -1.377 0.793 2.254", "Sc -1.463 -0.845 -2.382", "Sc 1.473 -2.547 0.007", "Sc -1.469 2.550 0.007", "Sc 1.470 0.849 2.410", "Al 2.894 1.671 -2.348", "Al 0.002 -3.347 -2.349", "Al -2.897 1.675 -2.349", "Al -2.893 -1.670 2.365", "Al 2.899 -1.672 2.368", "Al 0.001 3.347 2.368", "Al 0.010 -1.669 -4.694", "Al -1.441 0.843 -4.694", "Al -4.327 -0.830 -2.341", "Al -2.882 -3.332 -2.341", "Al 2.882 -3.322 -2.356", "Al -1.436 4.157 -2.356", "Sc 4.329 -0.821 -2.343", "Sc 1.453 4.159 -2.343", "Sc 1.444 0.834 -4.706", "Al 1.446 -0.838 4.705", "Al -0.003 1.672 4.705"]}, "run_times": ["r²SCAN relaxation of the perfect crystal, in VASP (4 atoms): 449 s on 16 vCPUs (AMD EPYC).", "a search of a boundary's structures on the learned potential PET-MAD (56 atoms): 53 s on 16 vCPUs (AMD EPYC).", "r²SCAN relaxation of a fault, with single points of it and of the perfect crystal, in VASP (56 atoms): 11,438 s on 32 vCPUs (AMD EPYC).", "a search of a guest's sites and forms on the learned potential PET-MAD (168 atoms): 44 s on 16 vCPUs (Intel Xeon).", "r²SCAN runs of the wide cell without a guest, in VASP, 2 runs (168 atoms): 2,341 to 6,261 s each on 32 vCPUs (AMD EPYC, Intel Xeon).", "r²SCAN relaxation and single point of a guest at one site, in VASP, 4 runs (168 atoms): 6,645 to 21,737 s each on 32 vCPUs (AMD EPYC, Intel Xeon).", "PBEsol search for the perfect crystal's volume, in VASP (4 atoms): 79 s on 16 vCPUs (AMD EPYC).", "PBEsol single points on r²SCAN's structures, in VASP, 3 runs (168 atoms): 4,847 to 6,710 s each on 32 vCPUs (AMD EPYC).", "RPBE search for the perfect crystal's volume, in VASP (4 atoms): 104 s on 16 vCPUs (AMD EPYC).", "RPBE single points on r²SCAN's structures, in VASP, 3 runs (168 atoms): 4,396 to 7,292 s each on 32 vCPUs (AMD EPYC)."]}